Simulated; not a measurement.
{"series": "Pairs of Si on a site of In with a defect on a site of In in bixbyite In2O3, at the charge 0", "what_changes": "the partner", "about": "These values are gathered from the members' own records, and the series may have further members that aren't given here. A pair of members is compared in the methods that have both. The methods disagree on it if two put it in opposite orders, each by more than any stated margin, and it's otherwise too close to tell if one is within that margin. Signs are counted likewise. A percentage is null where the mean size is within the margin. Agreement between methods doesn't show that they're right.", "quantities": [{"quantity": "the relaxation volume, in Å³", "methods_and_checks": ["Plane-wave PAW DFT, from supercells' stresses, with each method on its own lattice. Against measurements, and as a share of their mean size, HSE06 missed the volumes of 12 dopants in Si, Ge, GaAs and diamond by 20% on average, the pressure shifts of 16 levels in Si, Ge, GaAs and InP by 19%, and the traceless dipoles of 6 defects in Si and diamond by 26%, with every clear sign right. Most of those levels' shifts are largely the band's own. No other host was checked, and so no oxide or nitride."], "members": [{"member": "Mg on a site of In", "HSE06": -11.9, "DD-r²SCAN": -11.8, "r²SCAN": -12.5}, {"member": "Zn on a site of In", "HSE06": -11.2, "DD-r²SCAN": -11.4, "r²SCAN": -12.1}], "agreement": {"margin": 0.7, "all methods": {"on_each_member's_sign": {"agree": 2, "disagree": 0}, "on_each_pair's_order": {"agree": 0, "disagree": 0, "too_close_to_tell": 1}}, "DD-r²SCAN against HSE06": {"on_each_member's_sign": {"agree": 2, "disagree": 0}, "on_each_pair's_order": {"agree": 0, "disagree": 0, "too_close_to_tell": 1}, "mean_difference": -0.05, "mean_absolute_difference_as_percent_of_the_mean_size": 1.3, "mean_absolute_difference_in_changes_between_members_as_percent_of_their_mean_size": 42.9}, "r²SCAN against HSE06": {"on_each_member's_sign": {"agree": 2, "disagree": 0}, "on_each_pair's_order": {"agree": 0, "disagree": 0, "too_close_to_tell": 1}, "mean_difference": -0.75, "mean_absolute_difference_as_percent_of_the_mean_size": 6.5, "mean_absolute_difference_in_changes_between_members_as_percent_of_their_mean_size": 42.9}}}]}